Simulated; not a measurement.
{"property": "nucleation of a metal on a surface: a small cluster, flat against heaped", "metal": "Re", "atoms": 3, "substrate": "hydroxylated α-Al₂O₃(0001), with 15.3 bridging OH per nm²", "series": ["Re clusters on hydroxylated α-Al₂O₃(0001), with 15.3 bridging OH per nm², by the number of atoms", "Clusters of 3 atoms on hydroxylated α-Al₂O₃(0001), with 15.3 bridging OH per nm², by the metal", "Clusters of 3 Re atoms, by the substrate"], "slab": "The slab was cut from the bulk crystal, with 4 Al–O₃–Al layers, of which the lowest is held. Each outer Al was replaced by three H. Its back is bare and relaxed. Its cell has 154 atoms.", "method": "Plane-wave PAW DFT, with a dipole correction, a 2×2 k-mesh and 0.03 eV of Gaussian smearing, from which the energies are extrapolated to none. r²SCAN+rVV10 (cutoff 570 eV) chose the structures. PBEsol (510 eV) and rev-vdW-DF2 (510 eV) relaxed those again wherever they give a value, with no wider search. All are on r²SCAN+rVV10's lattice. In the DFT code each final energy had a search for lower electronic states with collinear spins, which doesn't try every magnetic order. There is no spin–orbit, zero-point or thermal term, and no vibrations were calculated. The free atom is in each method's lowest state, which needn't be the real atom's.", "search": "The learned potentials PET-MAD-S v1.6.0 and PET-OMat-S v1.0.0 (with D3) and a third one relaxed 406 random, grown and altered starts, and any that split or came within 4.3 Å of its periodic image was dropped. r²SCAN+rVV10 at 450 eV on a 1×1 k-mesh shifted off Γ began to relax 16 of their low structures, and went on with 8, of which 3 had the full settings. A potential also chose some of the relaxations' steps, but every structure here ends on DFT's own forces (at most 0.06 eV/Å, or 0.08 in the other relaxed methods).", "definitions": "A cluster is heaped if an atom sits on top of others, or stands over 1.2 Å above one and clearly further from the slab, so an upright one counts. Any other is called flat, and can be tilted, puckered or even three-dimensional. Either may be a saddle. One under which a bond of the slab has parted counts apart, as reacted. Reactions, alloying and defects weren't searched for. But for their difference, the energies are of the lower of flat and heaped, and a positive binding is a gain.", "known_errors": "This method missed our own marks against measurements. In r²SCAN+rVV10, dimers' binding on metals had a median error of 47% (0.09 eV; always guessing the measured median gives 34%), too strong in 6 of 14, with the right sign in 10 of 11 changes over 0.1 eV. Lone atoms' binding, nearly all on metals, had a median error of 26% (0.53 eV; always guessing the measured median gives 15%), too strong in 21 of 26, with the right sign in 48 of 62 changes over 0.1 eV. Whether the flat cluster of six is the lower gave the observed wetting in 50 of 59 pairs, and wrongly said 'wets' in 9 and 'does not wet' in 0, while guessing that metals alone are wetted gets 50. No nitride, silica or passivated face was among these. A search of twice the effort from another seed, on 25 random pairs of this sort, ended over 0.1 eV lower for 8 of 129 structures and as much higher for 1 (by at most 1.2 eV, or 11% of that one's binding against free atoms). It found 6 forms that the first hadn't, and missed 3. With a denser mesh (and a metal one layer thicker) or a wider sheet, the binding per atom of 12 clusters of four against free atoms moved by at most 0.09 eV (2%). Heaped less flat moved by at most 0.11 eV (10% of its mean size), but for one case whose new search missed the lowest heap, by 2.0 eV.", "doubts": ["Some of these results are doubtful; see the notes after them."], "note": "Its flat form's atoms differ in height by 1.1 Å, so that form isn't a level layer.", "energies_eV": {"heaped less flat, for the whole cluster (positive if flat is lower)": {"r²SCAN+rVV10": -0.83, "PBEsol": -0.91, "rev-vdW-DF2": -1.04}, "binding per atom, against lone adatoms": {"r²SCAN+rVV10": 2.39, "PBEsol": 3.27, "rev-vdW-DF2": 2.92}, "binding of the last atom, against a lone adatom": {"r²SCAN+rVV10": 3.89, "PBEsol": 4.99, "rev-vdW-DF2": 4.44}, "energy per atom over the bulk metal": {"r²SCAN+rVV10": 4.78, "PBEsol": 4.85, "rev-vdW-DF2": 4.55}, "binding per atom, against free atoms": {"r²SCAN+rVV10": 3.18, "PBEsol": 3.94, "rev-vdW-DF2": 3.53}}, "agreement_on_the_sign": {"heaped less flat, for the whole cluster (positive if flat is lower)": "all 3 methods agree", "binding per atom, against lone adatoms": "all 3 methods agree"}, "structures_in_r²SCAN+rVV10": {"surface_cell_ang": [[12.58, 0.0], [-6.29, 10.89]], "flat": {"shape": "planar", "raised_atoms": 0, "distances_between_neighbours_ang": [2.19, 2.21, 2.55], "each_atom's_nearest_in_the_slab_ang": ["O 2.25, H 2.30, H 2.48", "H 2.40", "O 2.26, H 2.35"], "heights_over_the_clean_slab's_highest_atom_but_H_ang": [2.13, 3.18, 2.11], "largest_move_of_a_slab_atom_but_H_ang": 0.25, "bader_charge_e": 0.09, "atoms'_Hirshfeld_moments_muB": [1.5, 0.0, 1.4], "moment_of_the_cell_muB": 3.0, "highest_filled_and_lowest_empty_level_on_the_mesh_from_the_vacuum_eV": [-3.86, -2.91], "binding_within_the_cluster_lifted_off_and_frozen_eV": 6.71, "binding_of_that_frozen_cluster_to_the_slab_eV": 1.99, "distance_to_its_periodic_image_ang": 10.2, "atoms_from_its_middle_ang": ["Re 1.29 0.46 -0.34", "Re -0.63 0.73 0.70", "Re -0.66 -1.19 -0.36"], "nearest_slab_atoms_ang": ["O 2.12 1.27 -2.27", "O -1.41 -1.63 -2.45", "H -0.47 1.15 -1.65", "H -0.72 -0.97 -2.70", "H 1.57 -1.60 -1.68", "H -2.77 0.18 -1.60", "H 2.96 1.76 -2.21", "O 1.41 -1.27 -2.58", "O -0.47 0.99 -2.64", "H 0.65 3.12 -1.59", "H 4.23 -0.51 -1.61", "Al 2.53 -0.16 -3.41", "O 0.48 -3.56 -2.47"]}, "heaped": {"shape": "planar", "raised_atoms": 2, "distances_between_neighbours_ang": [2.16, 2.23, 2.48], "each_atom's_nearest_in_the_slab_ang": ["O 2.09, O 2.29, H 2.40", "H 3.06, H 3.20", "H 3.07, H 3.43"], "heights_over_the_clean_slab's_highest_atom_but_H_ang": [1.78, 3.39, 3.55], "largest_move_of_a_slab_atom_but_H_ang": 0.22, "bader_charge_e": -0.01, "atoms'_Hirshfeld_moments_muB": [1.1, 0.1, -0.1], "moment_of_the_cell_muB": 1.0, "highest_filled_and_lowest_empty_level_on_the_mesh_from_the_vacuum_eV": [-3.85, -2.74], "binding_within_the_cluster_lifted_off_and_frozen_eV": 6.73, "binding_of_that_frozen_cluster_to_the_slab_eV": 2.81, "distance_to_its_periodic_image_ang": 10.7, "atoms_from_its_middle_ang": ["Re -0.48 0.68 -1.12", "Re -0.71 -0.85 0.48", "Re 1.19 0.16 0.64"], "nearest_slab_atoms_ang": ["O -0.02 -0.08 -3.01", "O -1.57 1.82 -2.79", "H -2.39 -0.43 -2.05", "H 0.84 0.40 -3.15", "H 1.12 2.72 -2.04", "H -2.37 2.27 -2.50", "O 0.96 2.52 -2.96", "H 2.70 0.17 -2.02", "O -2.63 -0.55 -3.00", "H -0.66 -2.87 -2.00", "Al -1.52 0.36 -4.23"]}}, "lone_adatom": {"binding_against_the_free_atom_eV": {"r²SCAN+rVV10": 0.78, "PBEsol": 0.67, "rev-vdW-DF2": 0.6}, "in_r²SCAN+rVV10": {"each_atom's_nearest_in_the_slab_ang": ["O 2.32"], "heights_over_the_clean_slab's_highest_atom_but_H_ang": [2.3], "largest_move_of_a_slab_atom_but_H_ang": 0.06, "bader_charge_e": 0.03, "atoms'_Hirshfeld_moments_muB": [4.8], "moment_of_the_cell_muB": 5.0, "highest_filled_and_lowest_empty_level_on_the_mesh_from_the_vacuum_eV": [-4.26, -2.43]}}, "free_atom's_unpaired_electrons": {"r²SCAN+rVV10": 5.0, "PBEsol": 5.0, "rev-vdW-DF2": 5.0, "HSE06+D3(BJ)": 5.0}, "bulk_metal_cohesive_energy_eV": {"r²SCAN+rVV10": 7.96, "PBEsol": 8.79, "rev-vdW-DF2": 8.08}, "clean_slab_in_r²SCAN+rVV10": {"band_edges_from_the_vacuum_on_a_3x3_mesh_through_Gamma_eV": [-5.57, -0.57]}, "other_runs": "Those of the lone adatom, the clean slab and the other references are in this pair's record of two atoms, and each smaller cluster's in its own.", "notes_on_the_results": {"doubts": ["Under the flat cluster of 2, a slab atom over 4.5 Å away moved by 1.1 Å, so its energy may include a change of the surface itself.", "Under the flat cluster, a slab atom over 4.5 Å away moved by 1.1 Å, so its energy may include a change of the surface itself.", "The program questioned the state or energy of the lone adatom in HSE06+D3(BJ) (dispersion_reference_change)."]}, "run_times": ["relaxations with a learned potential, and not DFT, 3 runs (157 atoms): 1 to 25 s each on one shared H100.", "search for a cluster's structures on the learned potential PET-MAD-S v1.6.0 (157 atoms): 1,315 s on 8 vCPUs (Intel Xeon).", "search for a cluster's structures on the learned potential PET-OMat-S v1.0.0 (157 atoms): 1,479 s on 8 vCPUs (Intel Xeon).", "r²SCAN+rVV10 points of a first look at a cluster (first steps chosen on PET-MAD-S v1.6.0, corrected to them), in the DFT code, 2 runs (157 atoms): 524 to 529 s each on 8 vCPUs (AMD EPYC 9755).", "r²SCAN+rVV10 points of a first look at a cluster (first steps chosen on PET-OMat-S v1.0.0, corrected to them), in the DFT code, 9 runs (157 atoms): 385 to 1,043 s each on 8 vCPUs (AMD EPYC, AMD EPYC 9755, Intel Xeon).", "r²SCAN+rVV10 points of a first look at a cluster, in the DFT code, 5 runs (157 atoms): 428 to 647 s each on 8 vCPUs (AMD EPYC, AMD EPYC 9755, Intel Xeon).", "r²SCAN+rVV10 points that relax a cluster (first steps chosen on PET-OMat-S v1.0.0, corrected to them), in the DFT code, 4 runs (157 atoms): 1,540 to 4,037 s each on 8 vCPUs (Intel Xeon).", "r²SCAN+rVV10 points that relax a cluster (first steps chosen on PET-MAD-S v1.6.0, corrected to them), in the DFT code (157 atoms): 478 s on 8 vCPUs (Intel Xeon).", "r²SCAN+rVV10 points that relax a cluster, in the DFT code, 3 runs (157 atoms): 344 to 991 s each on 8 vCPUs (AMD EPYC, Intel Xeon).", "r²SCAN+rVV10 points that relax a cluster, with the search for lower states (first steps chosen on PET-OMat-S v1.0.0, corrected to them), in the DFT code (157 atoms): 1,370 s on 16 vCPUs (AMD EPYC).", "r²SCAN+rVV10 points that relax a cluster, with the search for lower states (first steps chosen on PET-MAD-S v1.6.0, corrected to them), in the DFT code (157 atoms): 1,439 s on 16 vCPUs (Intel Xeon).", "r²SCAN+rVV10 points that relax a cluster, with the search for lower states, in the DFT code (157 atoms): 987 s on 16 vCPUs (Intel Xeon).", "PBEsol points that relax a cluster, with the search for lower states (first steps chosen on PET-OMat-S v1.0.0, corrected to them), in the DFT code (157 atoms): 612 s on 16 vCPUs (Intel Xeon).", "rev-vdW-DF2 points that relax a cluster, with the search for lower states (first steps chosen on PET-OMat-S v1.0.0, corrected to them), in the DFT code (157 atoms): 559 s on 16 vCPUs (Intel Xeon).", "r²SCAN+rVV10 single points of a cluster lifted off its slab, with the search for lower states, in the DFT code, 2 runs (3 atoms): 199 to 530 s each on 8 vCPUs (AMD EPYC 9755, Intel Xeon).", "PBEsol points that relax a cluster, with the search for lower states, in the DFT code (157 atoms): 423 s on 16 vCPUs (AMD EPYC).", "rev-vdW-DF2 points that relax a cluster, with the search for lower states, in the DFT code (157 atoms): 759 s on 16 vCPUs (Intel Xeon)."]}